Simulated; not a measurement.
{"formula": "Gd4CoCl5", "space_group": "C2/m", "property": "magnetic ground state among collinear orders", "method": {"name": "r²SCAN+rVV10", "program": "dft", "known_error": "On insulators without a U in our tests, it told rightly whether a magnet has a net moment or is an antiferromagnet in 124 of 135, missed measured ordered moments by 0.4 μB on average, and gave an order to 9 of 22 that really have none. Its competing phases and elements may have used any of our builds. Put on one zero, their energies agreed within 0.13 meV per atom in nine of ten, but about one magnetic run in fifty ended in another state."}, "notes": ["The moments are spins alone, and a site's is that within a sphere whose radius is about 0.4 of its atom's shortest bond.", "A label such as Gd1 counts that element's sites, in the structure's order.", "Without a U, the gap in r²SCAN+rVV10 of a compound with moments on an open d shell can be several times too narrow."], "caution": "Some of these results are doubtful; see the notes after them.", "structure": {"cell": {"a": 17.311, "b": 3.932, "c": 8.164, "beta": 106.6}, "sites": [["Gd", "4i", 0.1506, 0, 0.0866], ["Gd", "4i", 0.4955, 0, 0.7664], ["Co", "2a", 0, 0, 0], ["Cl", "2c", 0, 0, 0.5], ["Cl", "4i", 0.3249, 0, 0.6632], ["Cl", "4i", 0.3293, 0, 0.1508]], "relaxed_in": "r²SCAN+rVV10", "starting_structure": "a guess, made by putting other elements into a known structure and scaling its cell"}, "values": {"magnetic_order": "antiferromagnetic", "kind_of_order_is_decided_in_this_method": true, "net_moment_μB_per_formula_unit": 0.0, "site_moments_μB": {"Gd1": [7.09, -7.09], "Gd2": [7.08, -7.08], "Co": [0.98, -0.98]}, "list_of_orders": [{"order": "spins opposed in none of the Co–Co pairs at 3.99 Å, none of the Gd2–Gd2 pairs at 4.44 Å, all of the Gd1–Gd1 pairs at 4.54 Å, all of the Gd1–Gd2 pairs at 5.90 Å and all of the Co–Gd1 pairs at 2.50 Å (0.7 μB on Co)", "energy_meV_per_magnetic_atom": -1.6}, {"order": "spins opposed in none of the Co–Co pairs at 3.99 Å, all of the Gd2–Gd2 pairs at 4.44 Å, all of the Gd1–Gd1 pairs at 4.54 Å, all of the Gd1–Gd2 pairs at 5.90 Å and all of the Co–Gd1 pairs at 2.50 Å (0.7 μB on Co)", "energy_meV_per_magnetic_atom": -1.5}, {"order": "Co opposed to Gd (spins opposed in none of the Co–Co pairs at 3.99 Å, none of the Gd2–Gd2 pairs at 4.44 Å, none of the Gd1–Gd1 pairs at 4.54 Å, none of the Gd1–Gd2 pairs at 5.90 Å and all of the Co–Gd1 pairs at 2.50 Å) (0.7 μB on Co)", "energy_meV_per_magnetic_atom": 0}, {"order": "the ground state's order (spins opposed in all of the Co–Co pairs at 3.99 Å, all of the Gd2–Gd2 pairs at 4.44 Å, half of the Gd1–Gd1 pairs at 4.54 Å, all of the Gd1–Gd2 pairs at 5.90 Å and all of the Co–Gd1 pairs at 2.50 Å)", "energy_meV_per_magnetic_atom": 5.0}]}, "ground_state": {"method": "r²SCAN+rVV10", "program": "dft", "energy_above_hull_meV_per_atom": 0}, "notes_on_the_results": {"notes": ["By their coarse meshes of k-points, the list's energies can be several meV off.", "Co spins are opposed in all of the Co–Co pairs at 3.93 Å. Gd spins are opposed in half of the Gd1–Gd2 pairs at 3.67 Å and in half at 3.73 Å.", "This is the lowest state found from 39 collinear starts. The list's distances and energies, per Gd or Co atom, are from rougher runs with fewer k-points, on the structure relaxed from parallel spins. With the two compared states relaxed and with the full k-points, this state lies 16.5 meV per Gd or Co atom below the state that parallel spins led to. The order that is lowest in the list has no final run to set against this one, so the pattern of the opposed spins is in doubt. Some spins of a parallel start turned over by themselves, so there is no relaxed parallel state to compare with. The list leaves out further states, from 0.0 up.", "In its magnetic order, a distortion strains the crystal by up to 1.0% and shifts atoms by up to 0.09 Å, which is averaged out in the structure that is given."]}}